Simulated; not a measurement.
{"property": "nucleation of a metal on a surface: a small cluster, flat against heaped", "metal": "W", "atoms": 5, "substrate": "Mo(110)", "series": ["W clusters on Mo(110), by the number of atoms", "Clusters of 5 atoms on Mo(110), by the metal", "Clusters of 5 W atoms, by the substrate"], "slab": "The slab was cut from the bulk crystal, and its lowest 48 atoms are held. Its cell has 96 atoms.", "method": "Plane-wave PAW DFT, with a dipole correction, a 3×3 k-mesh and 0.15 eV of Gaussian smearing, from which the energies are extrapolated to none. r²SCAN+rVV10 (cutoff 450 eV) chose the structures. RPBE (420 eV) and PBEsol (420 eV) relaxed those again wherever they give a value, with no wider search. Each of these has its own lattice constant. In the DFT code each final energy had a search for lower electronic states with collinear spins, which doesn't try every magnetic order. There is no spin–orbit, zero-point or thermal term, and no vibrations were calculated. The free atom is in each method's lowest state, which needn't be the real atom's.", "search": "The learned potentials PET-MAD-S v1.6.0 and PET-OMat-S v1.0.0 (with D3) relaxed 200 random, grown and altered starts, and any that split or came within 4.3 Å of its periodic image was dropped. r²SCAN+rVV10 at 450 eV on a 2×2 k-mesh shifted off Γ began to relax 15 of their low structures, and went on with 5, of which 4 had the full settings. A potential also chose some of the relaxations' steps, but every structure here ends on DFT's own forces (at most 0.06 eV/Å, or 0.08 in the other relaxed methods).", "definitions": "A cluster is heaped if an atom sits on top of others, or stands over 1.2 Å above one and clearly further from the slab, so an upright one counts. Any other is called flat, and can be tilted, puckered or even three-dimensional. Either may be a saddle. One under which a bond of the slab has parted counts apart, as reacted. Reactions, alloying and defects weren't searched for. But for their difference, the energies are of the lower of flat and heaped, and a positive binding is a gain.", "known_errors": "This method missed our own marks against measurements. In r²SCAN+rVV10, dimers' binding on metals had a median error of 47% (0.09 eV; always guessing the measured median gives 34%), too strong in 6 of 14, with the right sign in 10 of 11 changes over 0.1 eV. Lone atoms' binding, nearly all on metals, had a median error of 26% (0.53 eV; always guessing the measured median gives 15%), too strong in 21 of 26, with the right sign in 48 of 62 changes over 0.1 eV. Whether the flat cluster of six is the lower gave the observed wetting in 50 of 59 pairs, and wrongly said 'wets' in 9 and 'does not wet' in 0, while guessing that metals alone are wetted gets 50. No nitride, silica or passivated face was among these. A search of twice the effort from another seed, on 25 random pairs of this sort, ended over 0.1 eV lower for 8 of 129 structures and as much higher for 1 (by at most 1.2 eV, or 11% of that one's binding against free atoms). It found 6 forms that the first hadn't, and missed 3. With a denser mesh (and a metal one layer thicker) or a wider sheet, the binding per atom of 12 clusters of four against free atoms moved by at most 0.09 eV (2%). Heaped less flat moved by at most 0.11 eV (10% of its mean size), but for one case whose new search missed the lowest heap, by 2.0 eV.", "energies_eV": {"heaped less flat, for the whole cluster (positive if flat is lower)": {"r²SCAN+rVV10": 1.6, "RPBE": 1.32, "PBEsol": 1.57}, "binding per atom, against lone adatoms": {"r²SCAN+rVV10": 0.58, "RPBE": 0.49, "PBEsol": 0.61}, "binding of the last atom, against a lone adatom": {"r²SCAN+rVV10": 0.56, "RPBE": 0.44, "PBEsol": 0.61}, "energy per atom over the bulk metal": {"r²SCAN+rVV10": 1.27, "RPBE": 1.08, "PBEsol": 1.19}, "binding per atom, against free atoms": {"r²SCAN+rVV10": 7.08, "RPBE": 6.57, "PBEsol": 7.96}, "binding against two clusters, of 3 and 2 atoms": {"r²SCAN+rVV10": 1.3, "RPBE": 0.99, "PBEsol": 1.28}}, "agreement_on_the_sign": {"heaped less flat, for the whole cluster (positive if flat is lower)": "all 3 methods agree", "binding per atom, against lone adatoms": "all 3 methods agree"}, "structures_in_r²SCAN+rVV10": {"surface_cell_ang": [[10.89, -7.7], [7.26, 10.27]], "flat": {"shape": "planar", "raised_atoms": 0, "distances_between_neighbours_ang": [2.49, 2.55, 2.57, 2.65, 2.68, 2.94, 3.02], "each_atom's_nearest_in_the_slab_ang": ["Mo 2.56, Mo 2.60, Mo 2.94", "Mo 2.52, Mo 2.61", "Mo 2.58, Mo 2.59", "Mo 2.52, Mo 2.52", "Mo 2.42, Mo 2.56"], "heights_over_the_clean_slab's_highest_atom_but_H_ang": [2.09, 2.05, 2.08, 2.07, 1.94], "largest_move_of_a_slab_atom_but_H_ang": 0.12, "bader_charge_e": -0.69, "atoms'_Hirshfeld_moments_muB": [0.0, 0.0, 0.0, 0.0, 0.0], "moment_of_the_cell_muB": 0.0, "work_function_eV": 4.28, "binding_within_the_cluster_lifted_off_and_frozen_eV": 13.88, "binding_of_that_frozen_cluster_to_the_slab_eV": 21.52, "distance_to_its_periodic_image_ang": 8.5, "atoms_from_its_middle_ang": ["W -1.63 0.45 0.05", "W -0.81 -1.99 0.00", "W 0.86 0.52 0.03", "W 1.74 -1.98 0.03", "W -0.16 3.00 -0.11"], "nearest_slab_atoms_ang": ["Mo -0.92 1.76 -2.04", "Mo 2.77 -0.79 -1.94", "Mo 0.04 -0.78 -2.04", "Mo 0.98 -3.37 -1.94", "Mo 0.94 4.34 -1.98", "Mo 1.86 1.82 -1.97", "Mo -2.73 -0.79 -1.96", "Mo -1.76 -3.34 -2.02", "Mo -1.76 4.37 -1.95", "Mo 3.71 -3.38 -1.99", "Mo -3.64 1.80 -1.99"]}, "heaped": {"shape": "three-dimensional", "raised_atoms": 1, "distances_between_neighbours_ang": [2.41, 2.41, 2.47, 2.64, 2.64, 2.89, 2.89, 2.92, 3.35], "each_atom's_nearest_in_the_slab_ang": ["Mo 2.58, Mo 2.58, Mo 2.78", "Mo 2.51, Mo 2.67, Mo 2.86", "Mo 3.91", "Mo 2.51, Mo 2.67, Mo 2.86", "Mo 2.51, Mo 2.51"], "heights_over_the_clean_slab's_highest_atom_but_H_ang": [2.09, 2.0, 3.79, 2.0, 2.09], "largest_move_of_a_slab_atom_but_H_ang": 0.14, "bader_charge_e": -0.21, "atoms'_Hirshfeld_moments_muB": [0.2, 0.0, 0.1, 0.0, 0.0], "moment_of_the_cell_muB": 0.4, "work_function_eV": 4.16, "binding_within_the_cluster_lifted_off_and_frozen_eV": 15.7, "binding_of_that_frozen_cluster_to_the_slab_eV": 18.1, "distance_to_its_periodic_image_ang": 8.7, "atoms_from_its_middle_ang": ["W -1.87 1.32 -0.30", "W 1.01 1.08 -0.39", "W -0.40 0.29 1.40", "W -0.68 -1.31 -0.39", "W 1.95 -1.38 -0.31"], "nearest_slab_atoms_ang": ["Mo 1.16 -2.74 -2.26", "Mo 2.97 -0.18 -2.26", "Mo 0.22 -0.16 -2.44", "Mo -0.65 2.43 -2.30", "Mo -2.51 -0.19 -2.30", "Mo -1.60 -2.79 -2.42", "Mo 2.10 2.44 -2.42", "Mo -3.42 2.42 -2.33", "Mo 3.87 -2.74 -2.31"]}}, "lone_adatom": {"binding_against_the_free_atom_eV": {"r²SCAN+rVV10": 6.5, "RPBE": 6.09, "PBEsol": 7.34}, "in_r²SCAN+rVV10": {"each_atom's_nearest_in_the_slab_ang": ["Mo 2.40, Mo 2.40, Mo 2.76, Mo 2.76"], "heights_over_the_clean_slab's_highest_atom_but_H_ang": [1.81], "largest_move_of_a_slab_atom_but_H_ang": 0.13, "bader_charge_e": -0.21, "atoms'_Hirshfeld_moments_muB": [0.0], "moment_of_the_cell_muB": 0.0, "work_function_eV": 4.47}}, "free_atom's_unpaired_electrons": {"r²SCAN+rVV10": 6.0, "RPBE": 6.0, "PBEsol": 6.0}, "bulk_metal_cohesive_energy_eV": {"r²SCAN+rVV10": 8.35, "RPBE": 7.65, "PBEsol": 9.14}, "clean_slab_in_r²SCAN+rVV10": {"work_function_eV": 4.75}, "other_runs": "Those of the lone adatom, the clean slab and the other references are in this pair's record of two atoms, and each smaller cluster's in its own.", "run_times": ["search for a cluster's structures on the learned potential PET-MAD-S v1.6.0 (101 atoms): 347 s on 8 vCPUs (AMD EPYC).", "search for a cluster's structures on the learned potential PET-OMat-S v1.0.0 (101 atoms): 239 s on 8 vCPUs (AMD EPYC).", "r²SCAN+rVV10 points of a first look at a cluster (first steps chosen on PET-MAD-S v1.6.0, corrected to them), in the DFT code, 10 runs (101 atoms): 324 to 734 s each on 16 vCPUs (AMD EPYC, Intel Xeon).", "r²SCAN+rVV10 points of a first look at a cluster (first steps chosen on PET-OMat-S v1.0.0, corrected to them), in the DFT code, 5 runs (101 atoms): 294 to 493 s each on 16 vCPUs (AMD EPYC).", "r²SCAN+rVV10 points that relax a cluster (first steps chosen on PET-MAD-S v1.6.0, corrected to them), in the DFT code, 4 runs (101 atoms): 207 to 724 s each on 8 vCPUs (AMD EPYC, Intel Xeon).", "r²SCAN+rVV10 points that relax a cluster, with the search for lower states (first steps chosen on PET-OMat-S v1.0.0, corrected to them), in the DFT code (101 atoms): 643 s on 32 vCPUs (AMD EPYC).", "r²SCAN+rVV10 points that relax a cluster, with the search for lower states (first steps chosen on PET-MAD-S v1.6.0, corrected to them), in the DFT code, 3 runs (101 atoms): 844 to 1,517 s each on 32 vCPUs (AMD EPYC).", "RPBE points that relax a cluster, with the search for lower states (first steps chosen on PET-OMat-S v1.0.0, corrected to them), in the DFT code (101 atoms): 630 s on 32 vCPUs (Intel Xeon).", "PBEsol points that relax a cluster, with the search for lower states (first steps chosen on PET-OMat-S v1.0.0, corrected to them), in the DFT code (101 atoms): 688 s on 32 vCPUs (Intel Xeon).", "r²SCAN+rVV10 single points of a cluster lifted off its slab, with the search for lower states, in the DFT code, 2 runs (5 atoms): 774 to 905 s each on 8 vCPUs (Intel Xeon).", "RPBE points that relax a cluster, with the search for lower states (first steps chosen on PET-MAD-S v1.6.0, corrected to them), in the DFT code (101 atoms): 756 s on 32 vCPUs (Intel Xeon).", "PBEsol points that relax a cluster, with the search for lower states (first steps chosen on PET-MAD-S v1.6.0, corrected to them), in the DFT code (101 atoms): 699 s on 32 vCPUs (AMD EPYC)."]}